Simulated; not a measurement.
{"film": "amorphous In–Ga–Zn oxide (In:Ga:Zn = 1:1:4)", "defect": "two H in an oxygen vacancy", "series": "Pairs of H in oxygen vacancies in amorphous In–Ga–Zn oxide (In:Ga:Zn = 1:1:4), from site to site", "method": "Plane-wave PAW DFT in our DFT code, at the one k-point (¼, ¼, ¼) and at the film's own fixed lattice. r²SCAN found the structures, with the middle of a smooth cutoff at 330 eV in the searches and then at 540 eV. HSE06, DD-PBE0 and HISS are single points at those structures, at 510 eV. DD-PBE0 has 1/ε∞ = 0.272 of exact exchange, by the film's calculated ε∞, and HISS is a double range-separated hybrid. An even number of electrons was relaxed without spin, and then tested for a lower magnetic state in r²SCAN, but in the hybrids only at saddles with a narrow gap. \"HSE06, relaxed\" is no single point, but has each structure converged again in HSE06. At each charge DFT relaxed starting structures about the site, and for a full shell that stayed there a learned potential proposed more. The lowest form at the site was taken, which needn't be the lowest in the cell. Where hops were searched, it then settled, step by step, into any lower minimum that it reaches with its electrons kept, either over less than 0.2 eV or, if that minimum is no hop away, by a way no higher than its lowest hop. Values are for the settled form unless they say otherwise. At charge 0 only forms with both H on metals were searched, and others may lie lower. At +2, which was searched less widely, the pair is H₂, or one H on metal with a hydroxyl near it. A hop moves an O or H by over 1.5 Å to another site, or changes what an H is bonded to. It keeps any trapped electrons at every minimum and saddle on its way, and in r²SCAN has a barrier back of at least 0.15 eV. Its barrier is r²SCAN's highest saddle over the start, with no zero-point energy or correction for images. Where it has several, those within 0.1 eV of that one were tested too, and some lower ones, as where its prefactor is large. Its rate adds the waiting time over any of them that lengthens the wait by a quarter or more in some method. An untested one may still be the slowest. A rate is along that one way, and counts no time in any minimum but the start. A hop's end may fall further. A single hop may be undone, so these aren't the activation energies of diffusion. Climbing-image nudged elastic bands (NEBs) ran towards the likeliest neighbouring minima. A saddle was sought at each hump, and any that converged was relaxed down both sides, until saddles, or NEBs with no hump, joined the two ends, or a few rounds had run. The lowest hops found are given, with each sort of end in turn. Rates are from harmonic transition-state theory with quantum modes and no thermal expansion, times Skodje and Truhlar's tunnelling factor for a parabolic barrier. A prefactor is one saddle's rate divided by exp(−barrier/kT), so it includes the zero-point energy, which the barrier leaves out. Every method's rate has r²SCAN's prefactor, in which any other mode within 15 cm⁻¹ of zero counts as 15. The modes are the whole cell's, at the lower cutoff. Structures and charges are r²SCAN's. In, Ga and Zn count as bonded to O within 2.65, 2.35 and 2.5 Å, and to H within 2.45, 2.2 and 2.25. A bond to O is broken or made if it passes that by 0.15 Å on both sides. Coordinates are in Å from the O, the vacant site, the H or the middle of two H.", "film's_making": "The film is modelled by 6 cubic, periodic and stoichiometric cells of 156 atoms, with no surface and no hydrogen of their own. A learned potential cooled each from a melt, at 10 K/ps from 1,900 to 700 K, at no pressure. 2 more of this film's cells were dropped for beginning to crystallise. r²SCAN relaxed the cells to zero pressure, though a cube keeps a shear stress of about 1 GPa, and aged them: it put a vacancy (neutral, and +2) or a proton at each O, or a hydride beside each metal atom, relaxed, undid that and relaxed again, and kept any form that was over 0.04 eV lower with no O–O or metal–metal bond. A wider search can still find lower ones. A sputtered or ALD film isn't made so, and its structure may differ.", "known_errors": "At 34 sites r²SCAN's search was repeated with twice the effort and another seed. Of their 50 lowest barriers, 37 stayed within 0.05 eV. The rest moved by a median of 24%, and three several-fold, mostly as the defect began in another form. At the full cutoff and with opposite finite differences, 12 hops' r²SCAN prefactors moved by 0.08 of a decade (root mean square; 20%), but the harmonic approximation itself wasn't tested. Converged again in cells eight times as large, in r²SCAN at the lower cutoff, 61 barriers moved by 0.10 eV (root mean square; 12% of their mean), and most where the defect rearranges the film widely. Nine more had saddles whose filled level lay over r²SCAN's conduction edge or within 0.3 eV of it, and at least four of those ionised. Even with their electrons kept at the defect, the nine fell by 25% on average (17% in HSE06 at those structures), and two by over 75%. At the same structures, 31 r²SCAN barriers differed in VASP by 0.05 eV (root mean square; 6%). Against the RPA at the same structures, 36 barriers of defects with H were on average 12% lower in r²SCAN, and 7 to 8% in HSE06 and DD-PBE0, while HISS's scattered by 12%. For 24 of bare vacancies, the root mean square difference was 5% in HSE06 and DD-PBE0, 10% in r²SCAN and 14% in HISS.", "lab_check": "We found no measured barrier or rate that is known to be this defect's, so these values are unchecked. Models of films' anneals and transistors' drift that were built on like calculations have missed their tests against measurements.", "cell": {"atoms": "In12 Ga12 Zn48 O84", "side_Å": 12.46, "film's_density_g/cm³": 5.7}, "site": "cell 3, site 145 (GaZn2), an O that was chosen at random, apart from its cell's others", "charges": [{"charge": "0", "start": {"vacant_O_site_in_the_perfect_film": {"its_metals_(and_how_many_O_each_has)": "Ga at 1.82 Å (4 O), Zn at 1.90 Å (4 O), Zn at 1.94 Å (4 O)", "Bader_charge_e": -1.29, "electron's_potential_energy_over_the_mean_at_O_eV": -0.02}, "hydrogen_is": "two H on metals", "hydrogen": [{"nearest_O_Å": 2.94, "its_metals": "Zn at 1.67 Å (3 O), Zn at 1.71 Å (3 O)", "other_H_Å": 2.517, "Bader_charge_e": -0.44}, {"nearest_O_Å": 2.755, "its_metals": "Ga at 1.73 Å (3 O), Zn at 1.73 Å (3 O), Zn at 1.96 Å (3 O)", "other_H_Å": 2.517, "Bader_charge_e": -0.47}]}, "search": "31 relaxations at neighbouring places, 25 NEBs and 28 saddles", "ionising": "It can give electrons to the conduction band, as it becomes one H on metal and a hydroxyl. In r²SCAN the lowest such way found has its top 1.34 eV over the start. That is only an upper bound, and has no rate, since the band lies well over its true edge at this k-point.", "hops": [{"hop": "H moves among the metals", "saddles_on_the_way": 2, "at_the_highest": "a rearrangement on the way", "H_moves_Å": [1.91, 1.95], "film's_change": {"furthest_move": "O by 1.84 Å", "move_over_0.5_Å": "1 O and 1 Ga", "bonds_broken": "1 Zn–O", "bonds_made": "2 Zn–O"}, "saddle": {"its_unstable_mode_moves_most": "O", "hydrogen": [{"nearest_O_Å": 2.829, "its_metals": "Zn at 1.70 Å (3 O), Zn at 1.70 Å (3 O)", "other_H_Å": 2.272, "Bader_charge_e": -0.46}, {"nearest_O_Å": 2.5, "its_metals": "Ga at 1.72 Å (3 O), Zn at 1.80 Å (3 O), Zn at 2.01 Å (4 O)", "other_H_Å": 2.272, "Bader_charge_e": -0.47}], "moving_O's_metals": "Ga at 1.83 Å (3 O), In at 2.12 Å (5 O), Zn at 2.27 Å (4 O)", "atoms_within_3.5_Å_of_the_moving_O_xyz": "O 0.00 0.00 0.00; Ga 1.35 0.56 1.10; In -1.06 -1.73 -0.60; Zn 1.59 0.56 -1.53; H 2.49 -0.23 0.08; Zn -0.96 -0.47 2.40; O 1.08 2.34 0.79; Zn -0.33 2.60 -0.72; O -1.67 -0.62 -2.20; O -1.31 -2.18 1.46; O 0.19 1.71 -2.42; O 1.03 -0.08 2.79; Zn 2.21 -2.01 0.12; O 0.73 -2.80 -0.94; O -2.28 2.15 -0.56; Zn -0.22 -0.03 -3.37; Ga -2.72 0.88 -1.90", "imaginary_wavenumber_cm⁻¹": 136}, "end": {"hydrogen_is": "two H on metals", "hydrogen": [{"nearest_O_Å": 2.532, "its_metals": "Zn at 1.64 Å (3 O), Zn at 1.92 Å (4 O)", "other_H_Å": 2.395, "Bader_charge_e": -0.43}, {"nearest_O_Å": 2.723, "its_metals": "Ga at 1.67 Å (3 O), Zn at 1.71 Å (3 O)", "other_H_Å": 2.395, "Bader_charge_e": -0.45}]}, "end_over_the_start_eV": {"r²SCAN": 0.22, "HSE06": 0.22, "DD-PBE0": 0.22, "HISS": 0.27, "HSE06, relaxed": 0.22}, "barrier_eV": {"r²SCAN": 0.42, "HSE06": 0.42, "DD-PBE0": 0.43, "HISS": 0.52, "HSE06, relaxed": 0.42}, "barrier's_range_across_methods": {"eV": 0.11, "percent_of_their_mean": 24}, "zero-point_change_eV": -0.05, "other_saddles_that_slow_it": [{"over_r²SCAN's_highest_eV": {"r²SCAN": -0.02, "HSE06": -0.04, "DD-PBE0": -0.05, "HISS": -0.09}, "imaginary_wavenumber_cm⁻¹": 90, "zero-point_change_eV": -0.04, "prefactor_THz": {"100 °C": 16.0, "250 °C": 15.0, "400 °C": 15.0}}], "rates": {"100 °C": {"prefactor_THz": 19.0, "log10_of_the_rate_per_second": {"r²SCAN": 7.4, "HSE06": 7.5, "DD-PBE0": 7.3, "HISS": 6.2, "HSE06, relaxed": 7.5}, "range_in_decades": 1.3, "H's_rate_over_D's": 1.1}, "250 °C": {"prefactor_THz": 15.0, "log10_of_the_rate_per_second": {"r²SCAN": 8.9, "HSE06": 9.0, "DD-PBE0": 8.9, "HISS": 8.1, "HSE06, relaxed": 9.0}, "range_in_decades": 0.9, "H's_rate_over_D's": 1.0}, "400 °C": {"prefactor_THz": 13.0, "log10_of_the_rate_per_second": {"r²SCAN": 9.8, "HSE06": 9.8, "DD-PBE0": 9.7, "HISS": 9.1, "HSE06, relaxed": 9.8}, "range_in_decades": 0.7, "H's_rate_over_D's": 1.0}}, "notes": ["Its rates, and H's over D's (in r²SCAN), count the other saddle given too, while the barrier and the prefactor beside them are those of r²SCAN's highest alone. A height over it is from single points at both saddles, as the search left them, with spin tested only at a narrow gap. Relaxed HSE06 takes HSE06's."]}, {"hop": "from two H on metals to H₂", "saddles_on_the_way": 4, "H_moves_Å": [2.03, 2.94], "film's_change": {"furthest_move": "O by 1.96 Å", "move_over_0.5_Å": "1 O and 1 Ga", "bonds_broken": "1 Zn–O", "bonds_made": "2 Zn–O"}, "saddle": {"its_unstable_mode_moves_most": "H", "hydrogen": [{"nearest_O_Å": 2.731, "its_metals": "Ga at 1.92 Å (3 O), Zn at 1.98 Å (3 O), Zn at 2.00 Å (3 O)", "other_H_Å": 1.084, "Bader_charge_e": -0.08}, {"nearest_O_Å": 2.651, "its_metals": "Zn at 1.65 Å (3 O)", "other_H_Å": 1.084, "Bader_charge_e": -0.31}], "atoms_within_3.5_Å_of_the_moving_H_xyz": "H 0.00 0.00 0.00; H 0.60 -0.54 -0.72; Ga -1.89 0.16 0.31; Zn 0.12 1.12 1.62; Zn 0.69 0.79 -1.70; O -2.32 -0.93 -1.11; O 1.52 -2.12 1.48; O 1.72 2.12 1.55; O 1.97 2.13 -1.25; Zn -1.49 -2.68 -0.91; O -2.81 1.71 -0.20; O -2.70 -0.74 1.79; Zn -1.91 -0.07 -2.75; O 0.00 0.04 3.39; O -0.55 1.30 -3.12", "imaginary_wavenumber_cm⁻¹": 917}, "end": {"hydrogen_is": "H₂", "hydrogen": [{"nearest_O_Å": 2.435, "other_H_Å": 0.748, "Bader_charge_e": -0.07}, {"nearest_O_Å": 2.116, "other_H_Å": 0.748, "Bader_charge_e": 0.02}], "trapped_electrons": {"of_the_highest_filled_level": "Ga with 3 O has 12% (and gains 0.65 e), Zn with 3 O has 9% (and gains 0.31 e), Zn with 3 O has 8% (and gains 0.31 e)", "closest_of_those_metals": "Ga–Zn at 2.65 Å, against 3.14 in the perfect film"}}, "end_over_the_start_eV": {"r²SCAN": 0.02, "HSE06": 0.04, "DD-PBE0": 0.08, "HISS": 0.28, "HSE06, relaxed": 0.04}, "barrier_eV": {"r²SCAN": 1.3, "HSE06": 1.37, "DD-PBE0": 1.41, "HISS": 1.6, "HSE06, relaxed": 1.37}, "barrier's_range_across_methods": {"eV": 0.3, "percent_of_their_mean": 21}, "zero-point_change_eV": -0.13, "rates": {"100 °C": {"prefactor_THz": 8700.0, "log10_of_the_rate_per_second": {"r²SCAN": -1.7, "HSE06": -2.6, "DD-PBE0": -3.1, "HISS": -5.7, "HSE06, relaxed": -2.5}, "range_in_decades": 4.0, "H's_rate_over_D's": 2.8}, "250 °C": {"prefactor_THz": 3500.0, "log10_of_the_rate_per_second": {"r²SCAN": 3.0, "HSE06": 2.3, "DD-PBE0": 1.9, "HISS": 0.1, "HSE06, relaxed": 2.4}, "range_in_decades": 2.9, "H's_rate_over_D's": 2.0}, "400 °C": {"prefactor_THz": 2400.0, "log10_of_the_rate_per_second": {"r²SCAN": 5.6, "HSE06": 5.1, "DD-PBE0": 4.8, "HISS": 3.4, "HSE06, relaxed": 5.1}, "range_in_decades": 2.2, "H's_rate_over_D's": 1.7}}, "notes": ["Its prefactor is unusually large, as the modes are much softer at the saddle. The harmonic rate may be too high, or another of its saddles may limit it."]}, {"hop": "from two H on metals to one H on metal and a hydroxyl", "saddles_on_the_way": 1, "H_moves_Å": [0.05, 3.39], "film's_change": {"furthest_move": "O by 0.56 Å", "move_over_0.5_Å": "1 O", "bonds_broken": "1 Zn–O"}, "saddle": {"its_unstable_mode_moves_most": "H", "hydrogen": [{"nearest_O_Å": 2.831, "its_metals": "Zn at 1.70 Å (3 O), Zn at 1.78 Å (3 O)", "other_H_Å": 3.418, "Bader_charge_e": -0.46}, {"nearest_O_Å": 1.434, "next_O_Å": 2.55, "between_those_O_Å": 3.21, "nearest_O's_metals": "Ga at 1.95 Å (3 O), Zn at 2.04 Å (5 O), In at 2.18 Å (5 O)", "its_metals": "Ga at 1.75 Å (3 O), Zn at 1.84 Å (3 O), Zn at 1.98 Å (3 O)", "other_H_Å": 3.418, "Bader_charge_e": -0.11}], "atoms_within_3.5_Å_of_the_moving_H_xyz": "H 0.00 0.00 0.00; O -1.23 0.28 0.68; Ga 0.46 0.98 1.38; Zn 1.02 0.84 -1.28; Zn 1.27 -1.49 0.27; In -2.05 -1.48 -0.31; O -0.22 -2.45 -0.65; O -0.53 1.94 -2.05; O 0.16 2.72 1.02; O 0.94 -0.33 -2.84; O 0.23 0.29 3.05; O -2.45 -0.29 -1.91; Zn -1.85 -0.15 2.57; Zn -0.99 0.25 -3.07; Zn -1.19 2.97 -0.52; O 1.42 -2.16 1.99; H 2.65 1.49 1.57; O -2.26 -1.99 1.73", "imaginary_wavenumber_cm⁻¹": 1289}, "end": {"hydrogen_is": "one H on metal and a hydroxyl", "hydrogen": [{"nearest_O_Å": 2.92, "its_metals": "Zn at 1.67 Å (3 O), Zn at 1.70 Å (3 O)", "other_H_Å": 4.939, "Bader_charge_e": -0.45}, {"nearest_O_Å": 0.988, "next_O_Å": 1.7, "between_those_O_Å": 2.68, "nearest_O's_metals": "Ga at 1.98 Å (3 O), Zn at 2.04 Å (5 O), In at 2.23 Å (5 O)", "other_H_Å": 4.939, "Bader_charge_e": 0.61}], "trapped_electrons": {"of_the_highest_filled_level": "Ga with 3 O has 7% (and gains 0.65 e), Zn with 3 O has 6% (and gains 0.32 e), Zn with 3 O has 6% (and gains 0.28 e)", "closest_of_those_metals": "Ga–Zn at 2.47 Å, against 2.93 in the perfect film"}}, "end_over_the_start_eV": {"r²SCAN": -0.73, "HSE06": -0.8, "DD-PBE0": -0.78, "HISS": -0.72, "HSE06, relaxed": -0.8}, "barrier_eV": {"r²SCAN": 1.47, "HSE06": 1.51, "DD-PBE0": 1.55, "HISS": 1.74, "HSE06, relaxed": 1.51}, "barrier's_range_across_methods": {"eV": 0.27, "percent_of_their_mean": 18}, "zero-point_change_eV": -0.09, "rates": {"100 °C": {"prefactor_THz": 240.0, "log10_of_the_rate_per_second": {"r²SCAN": -5.4, "HSE06": -6.0, "DD-PBE0": -6.5, "HISS": -9.1, "HSE06, relaxed": -6.0}, "range_in_decades": 3.7, "H's_rate_over_D's": 4.4}, "250 °C": {"prefactor_THz": 67.0, "log10_of_the_rate_per_second": {"r²SCAN": -0.3, "HSE06": -0.7, "DD-PBE0": -1.1, "HISS": -2.9, "HSE06, relaxed": -0.7}, "range_in_decades": 2.6, "H's_rate_over_D's": 2.3}, "400 °C": {"prefactor_THz": 42.0, "log10_of_the_rate_per_second": {"r²SCAN": 2.6, "HSE06": 2.4, "DD-PBE0": 2.1, "HISS": 0.6, "HSE06, relaxed": 2.4}, "range_in_decades": 2.1, "H's_rate_over_D's": 1.9}}}]}], "note_on_the_runs": "A run of rough relaxations has up to four, with the time of all and the steps of the longest.", "run_times": ["rough r²SCAN relaxations of a search, in our DFT code, 8 runs (157 atoms): 331 to 604 s each on 8 vCPUs (AMD EPYC).", "rough r²SCAN bands, with their saddles and descents, in our DFT code, 25 runs (157 atoms): 88 to 2,427 s each on 8 vCPUs (AMD EPYC, Intel Xeon).", "r²SCAN saddle search and single point, in our DFT code, 4 runs (157 atoms): 238 to 267 s each on 8 vCPUs (AMD EPYC).", "single points in HSE06, DD-PBE0, HISS, with the search for lower states, in our DFT code, 6 runs (157 atoms): 35 to 113 s each on one H200.", "HSE06 saddle search and single point, in our DFT code, 3 runs (157 atoms): 24 to 31 s each on one H200.", "r²SCAN relaxation and single point, in our DFT code, 3 runs (157 atoms): 235 to 279 s each on 8 vCPUs (AMD EPYC).", "HSE06 relaxation and single point, in our DFT code, 3 runs (157 atoms): 19 to 25 s each on one H200.", "the whole cell's rough r²SCAN force constants, by finite differences, in our DFT code, 4 runs (157 atoms): 138 to 173 s each on one H200.", "the whole cell's rough r²SCAN force constants, by finite differences, in our DFT code (157 atoms): 157 s on one H100.", "single points in r²SCAN, HSE06, DD-PBE0, HISS, with the search for lower states, in our DFT code, 2 runs (157 atoms): 43 s each on one H100."]}